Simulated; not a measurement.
{"formula": "Gd2I5", "space_group": "P2_1/m", "property": "magnetic ground state among collinear orders", "method": {"name": "r²SCAN+rVV10", "program": "dft", "known_error": "On compounds whose moments are Gd's in our tests, it told rightly whether a magnet has a net moment or is an antiferromagnet in 74 of 88, and gave a net moment to 14 of the 68 antiferromagnets. Its competing phases and elements may have used any of our builds. Put on one zero, their energies agreed within 0.13 meV per atom in nine of ten, but about one magnetic run in fifty ended in another state."}, "notes": ["The moments are spins alone, and a site's is that within a sphere whose radius is about 0.4 of its atom's shortest bond.", "A label such as Gd1 counts that element's sites, in the structure's order.", "The values with spin–orbit coupling rest on a further run, with no atom moved and the spins started along c. All the others leave it out.", "The ground state's two gaps alone don't show whether spin–orbit coupling has inverted the bands.", "With spin–orbit coupling a gap in r²SCAN+rVV10 is usually too narrow, unless the bands are inverted, so it needn't be nearer the real one than the gap without."], "caution": "Some of these results are doubtful; see the notes after them.", "structure": {"cell": {"a": 8.728, "b": 4.204, "c": 14.302, "beta": 91.33}, "sites": [["Gd", "2e", 0.102, 0.25, 0.153], ["Gd", "2e", 0.5891, 0.25, 0.6599], ["I", "2e", 0.1407, 0.25, 0.9254], ["I", "2e", 0.3101, 0.25, 0.4887], ["I", "2e", 0.646, 0.25, 0.2799], ["I", "2e", 0.64, 0.25, 0.8815], ["I", "2e", 0.9485, 0.25, 0.6862]], "relaxed_in": "r²SCAN+rVV10", "starting_structure": "a guess, made by putting other elements into another crystal's structure, and relaxing or resizing it with learned potentials"}, "values": {"magnetic_order": "ferromagnetic", "kind_of_order_is_decided_in_this_method": false, "net_moment_μB_per_formula_unit": 15.0, "magnetisation_T": 0.67, "site_moments_μB": {"Gd1": 7.24, "Gd2": 7.21, "I1": -0.03}, "with_spin_orbit": {"sizes_of_spin_moments_μB": {"Gd": 7.2}, "net_spin_moment_μB_per_formula_unit": 14.95}, "without_it_on_the_same_k_points": {"sizes_of_spin_moments_μB": {"Gd": 7.23}, "net_spin_moment_μB_per_formula_unit": 15.0}, "list_of_orders": [{"order": "parallel spins", "energy_meV_per_magnetic_atom": 0}, {"order": "spins opposed in none of the Gd1–Gd1 pairs at 4.20 Å, none at 5.14 Å, none of the Gd2–Gd2 pairs at 5.24 Å and all of the Gd1–Gd2 pairs at 6.98 Å", "energy_meV_per_magnetic_atom": 0.5}, {"order": "spins opposed in none of the Gd1–Gd1 pairs at 4.20 Å, all at 5.14 Å, none of the Gd2–Gd2 pairs at 5.24 Å and none of the Gd1–Gd2 pairs at 6.98 Å", "energy_meV_per_magnetic_atom": 0.7}, {"order": "spins opposed in all of the Gd1–Gd1 pairs at 4.20 Å, half at 5.14 Å, half of the Gd2–Gd2 pairs at 5.24 Å and half of the Gd1–Gd2 pairs at 6.98 Å", "energy_meV_per_magnetic_atom": 44}]}, "ground_state": {"method": "r²SCAN+rVV10", "program": "dft", "energy_above_hull_meV_per_atom": 9}, "notes_on_the_results": {"notes": ["By their coarse meshes of k-points, the list's energies can be several meV off.", "The crystal's relaxation moved far from the starting structure.", "The magnetic order is undecided, since the lowest states are too close to rank with confidence. One of them has opposed spins and no net moment, and the values are for another.", "This is the lowest state found from 25 collinear starts. The list's distances and energies, per Gd, are from rougher runs with fewer k-points, on the structure relaxed from parallel spins. With the full k-points, and relaxed only where that promised a gain, the best other state lies 0.5 meV per Gd higher. In the rougher runs, an opposed order at +2.3 meV per Gd has a gap in r²SCAN+rVV10 that is 0.12 eV wider than parallel spins'. The list leaves out further states, from +1.0 up.", "In r²SCAN+rVV10, a gap as narrow as this crystal's is often half the real one, or less."]}}